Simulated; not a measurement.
{"subject": "Diffusion of B as an interstitial along the (112)[1-10] symmetric tilt boundary of CuAl2 (θ phase)", "series": ["Interstitials diffusing along the (112)[1-10] symmetric tilt boundary of CuAl2 (θ phase), in which the moving element changes", "Diffusion of B as an interstitial along grain boundaries of CuAl2 (θ phase), in which the boundary changes"], "method": "Plane-wave PAW r²SCAN, at a cutoff of 450 eV, with no spin–orbit coupling, zero-point energy, tunnelling or entropy. The periodic cell has 138 sites and one defect, 9.8 Å from its images. Its size is fixed, as are the atoms at its second boundary, 12.1 Å away. The perfect crystal's cell has 96 sites, and meshes that are about as dense. A learned potential proposed the defect's forms and the hops between them, some of several atoms at once, within about 4.5 Å of the boundary. An optimiser of ours then relaxed on r²SCAN's forces the forms that might be lowest, and the forms and saddles of the lowest routes, aiming at 0.03 eV/Å, on 6 k-points and with a Gaussian smearing of 0.25 eV. Those runs had no spin. For some lesser hop it found only a path that stays under the route's top, and no saddle. Hops in which atoms pass from site to site in a ring round the cell, or that take an antisite about half its width from the rest of the defect, were left out. Each relaxed hop was traced from end to end, in steps that move no atom by more than about 1 Å, so a short one may have no points but its ends and its top. No frequencies were calculated. Each energy is a single point on 31 k-points, with a search for lower electronic states, extrapolated from a smearing of 0.15 eV. There the program solves a few k-points and interpolates to the rest, and the search's trials take a coarser mesh. The other methods are such single points on r²SCAN's deciding structures, on 31 k-points, scaled to their own volume of CuAl2: PBEsol (360 eV, lengths × 1.0011) and RPBE (360 eV, lengths × 1.0199). Lengths, charges and moments are r²SCAN's. A route is a chain of hops that carries B on without end, at least partly along the named direction, and its migration barrier is its highest point over that defect's lowest form. Each migration barrier counts from the lowest state in its own cell, so where the boundary binds the mover it can have a higher one than the crystal and still carry more.", "known_errors": "In random cases without a gap, a second search, twice as hard and on another potential, changed the easiest direction's value by 0.03 eV on average (2% of the mean value), and by over 0.1 eV in 4 of 32, and the other direction's by 0.02 eV on average (1% of the mean value), and by over 0.1 eV in 3 of 32. In tests, mostly of metals' grain boundaries, a new search in a cell of about twice the area changed the easiest direction's value by 0.15 eV on average (8% of the mean value), and by over 0.1 eV in 7 of 12, and the other direction's by 0.13 eV on average (6% of the mean value), and by over 0.1 eV in 3 of 11. One ordered boundary or interface at 0 K isn't a real one, which is more disordered and has many routes.", "lab_check": "Too few measurements could be compared to pass or fail our migration barriers in conducting compounds. The mean error of r²SCAN was 1.56 eV for 3 loosely measured activation energies of guests in films of TiN (205% of their size, with all of ours too high). Such measurements disagree widely, and a film may have open gaps between its grains.", "clean_boundary": {"method": "r²SCAN", "crystal": "θ phase", "disorientation_deg": 59.03, "energy_J_m2": 0.232, "excess_volume_A": 0.06, "roomiest_hole_radius_A": 2.33, "roomiest_hole_radius_in_the_bulk_A": 1.85, "repeat_in_coincidence_cells": 2, "found_by": "A search of 14,672 trials on interatomic potentials, ranked by the learned PET-MAD, varied the grains' slide, the boundary's number of atoms and its repeat, at the crystal's composition. r²SCAN relaxed the lowest candidates, and this is the lowest of those that ended soundly, or the simplest that ties with it."}, "in_the_perfect_crystal": [{"defect": "B as an interstitial", "searched": {"PET-MAD": {"starts": 27, "forms": 2, "paths": 27}, "r²SCAN": {"forms": 2, "paths": 2}}, "forms": [{"form": "A", "B": {"neighbours_A": {"Al": [2.01, 2.11, 2.11, 2.3, 2.38], "Cu": [2.34, 2.34]}, "next_atom_beyond_those_A": 3.34, "Voronoi_volume_A3": 10.2}, "over_the_lowest_form_eV": {"r²SCAN": 0.0}}, {"form": "B", "B": {"neighbours_A": {"Al": [2.07, 2.12, 2.13, 2.43, 2.44], "Cu": [2.44, 2.45, 2.45, 2.46]}, "next_atom_beyond_those_A": 3.75, "Voronoi_volume_A3": 9.9, "Bader_charge_e": -2.58}, "over_the_lowest_form_eV": {"r²SCAN": 0.23}}], "main_hops": [{"hop": 1, "between_forms": ["A", "A"], "atoms_that_move_A": [["B", 1.12]], "B_at_the_top": {"neighbours_A": {"Al": [2.02, 2.02, 2.19, 2.19], "Cu": [2.21]}, "next_atom_beyond_those_A": 2.67, "Voronoi_volume_A3": 10.4}, "top_over_its_two_ends_eV": {"r²SCAN": [0.13, 0.13]}, "top_over_the_lowest_form_eV": {"r²SCAN": 0.13}}, {"hop": 2, "between_forms": ["B", "A"], "atoms_that_move_A": [["B", 1.25]], "B_at_the_top": {"neighbours_A": {"Al": [2.11, 2.11, 2.13, 2.17], "Cu": [2.22, 2.23]}, "next_atom_beyond_those_A": 2.83, "Voronoi_volume_A3": 10.2, "Bader_charge_e": -2.46}, "top_over_its_two_ends_eV": {"r²SCAN": [0.05, 0.28]}, "top_over_the_lowest_form_eV": {"r²SCAN": 0.28}}], "lowest_route_in_any_direction": {"hops_in_a_repeat": 6, "repeat_A": 4.8, "highest_hop": 2, "migration_barrier_eV": {"r²SCAN": 0.28, "PBEsol": 0.27, "RPBE": 0.25}}}], "at_the_boundary": [{"defect": "B as an interstitial", "searched": {"PET-MAD": {"starts": 224, "forms": 82, "paths": 1007}, "r²SCAN": {"forms": 40, "paths": 15, "further_tops_looked_at": 81}}, "forms": [{"form": "A", "B": {"height_A": 2.59, "neighbours_A": {"Al": [2.08, 2.16, 2.16, 2.27, 2.4], "Cu": [2.28, 2.29]}, "next_atom_beyond_those_A": 3.3, "Voronoi_volume_A3": 10.4}, "over_the_lowest_form_eV": {"r²SCAN": 0.0}}, {"form": "B", "B": {"height_A": 0.66, "neighbours_A": {"Cu": [2.07, 2.11], "Al": [2.12, 2.15, 2.23, 2.23, 2.28]}, "next_atom_beyond_those_A": 3.27, "Voronoi_volume_A3": 9.7}, "over_the_lowest_form_eV": {"r²SCAN": 0.01}}, {"form": "C", "B": {"height_A": 0.31, "neighbours_A": {"Cu": [2.01, 2.16], "Al": [2.11, 2.17, 2.19, 2.22, 2.49]}, "next_atom_beyond_those_A": 3.28, "Voronoi_volume_A3": 9.9}, "over_the_lowest_form_eV": {"r²SCAN": 0.04}}, {"form": "D", "B": {"height_A": 0.67, "neighbours_A": {"Cu": [2.09, 2.2], "Al": [2.09, 2.13, 2.17, 2.26, 2.27]}, "next_atom_beyond_those_A": 3.28, "Voronoi_volume_A3": 9.6}, "over_the_lowest_form_eV": {"r²SCAN": 0.09}}, {"form": "E", "B": {"height_A": 0.2, "neighbours_A": {"Al": [2.24, 2.25, 2.32, 2.33, 2.36, 2.37, 2.46], "Cu": [2.25]}, "next_atom_beyond_those_A": 3.44, "Voronoi_volume_A3": 10.8}, "over_the_lowest_form_eV": {"r²SCAN": 0.13}}, {"form": "F", "B": {"height_A": 0.7, "neighbours_A": {"Al": [2.08, 2.1, 2.14, 2.26, 2.26, 2.36]}, "next_atom_beyond_those_A": 3.03, "Voronoi_volume_A3": 11.2}, "over_the_lowest_form_eV": {"r²SCAN": 0.16}}, {"form": "G", "B": {"height_A": 0.51, "neighbours_A": {"Cu": [2.04], "Al": [2.09, 2.19, 2.22, 2.23, 2.26]}, "next_atom_beyond_those_A": 2.79, "Voronoi_volume_A3": 10.7}, "atoms_between_sites": ["B", "Cu"], "host_atoms_well_off_their_sites": 1, "over_the_lowest_form_eV": {"r²SCAN": 0.19}}, {"form": "H", "B": {"height_A": 2.16, "neighbours_A": {"Al": [2.14, 2.15, 2.15, 2.22, 2.26], "Cu": [2.18]}, "next_atom_beyond_those_A": 2.86, "Voronoi_volume_A3": 11.0}, "atoms_between_sites": ["B", "Cu"], "over_the_lowest_form_eV": {"r²SCAN": 0.22}}, {"form": "I", "B": {"height_A": 0.31, "neighbours_A": {"Cu": [1.99], "Al": [2.1, 2.16, 2.18, 2.22, 2.36]}, "next_atom_beyond_those_A": 3.1, "Voronoi_volume_A3": 11.3}, "atoms_between_sites": ["Al", "B"], "over_the_lowest_form_eV": {"r²SCAN": 0.3}}, {"form": "J", "B": {"height_A": 0.55, "neighbours_A": {"Al": [2.12, 2.16, 2.21, 2.3, 2.34, 2.36], "Cu": [2.14]}, "next_atom_beyond_those_A": 3.1, "Voronoi_volume_A3": 10.1}, "over_the_lowest_form_eV": {"r²SCAN": 0.39}}, {"form": "K", "B": {"height_A": 1.5, "neighbours_A": {"Cu": [2.09, 2.22, 2.36], "Al": [2.14, 2.18, 2.22, 2.27, 2.44]}, "next_atom_beyond_those_A": 3.38, "Voronoi_volume_A3": 9.4}, "over_the_lowest_form_eV": {"r²SCAN": 0.45}}, {"form": "L", "B": {"height_A": 0.26, "neighbours_A": {"Cu": [2.04, 2.12, 2.23], "Al": [2.13, 2.15, 2.21, 2.32]}, "next_atom_beyond_those_A": 3.2, "Voronoi_volume_A3": 9.6}, "atoms_between_sites": ["B", "Cu"], "host_atoms_well_off_their_sites": 1, "over_the_lowest_form_eV": {"r²SCAN": 0.5}}, {"form": "M", "B": {"height_A": 0.7, "neighbours_A": {"Al": [2.11, 2.12, 2.19, 2.31], "Cu": [2.13, 2.2, 2.22]}, "next_atom_beyond_those_A": 2.91, "Voronoi_volume_A3": 9.9}, "over_the_lowest_form_eV": {"r²SCAN": 0.55}}, {"form": "N", "B": {"height_A": 0.77, "neighbours_A": {"Al": [2.08, 2.12, 2.27, 2.27], "Cu": [2.17, 2.24, 2.52]}, "next_atom_beyond_those_A": 3.39, "Voronoi_volume_A3": 11.3}, "atoms_between_sites": ["Al", "B"], "host_atoms_well_off_their_sites": 1, "over_the_lowest_form_eV": {"r²SCAN": 0.67}}], "main_hops": [{"hop": 1, "between_forms": ["I", "E"], "atoms_that_move_A": [["B", 2.6]], "B_at_the_top": {"height_A": 0.07, "neighbours_A": {"Al": [2.13, 2.15, 2.31, 2.4, 2.5], "Cu": [2.28, 2.77]}, "next_atom_beyond_those_A": 3.25, "Voronoi_volume_A3": 12.5}, "top_over_its_two_ends_eV": {"r²SCAN": [0.45, 0.61]}, "top_over_the_lowest_form_eV": {"r²SCAN": 0.74}}, {"hop": 2, "between_forms": ["H", "D"], "atoms_that_move_A": [["B", 1.94], ["Al", 0.91]], "B_at_the_top": {"height_A": 1.0, "neighbours_A": {"Al": [2.08, 2.1, 2.11, 2.21], "Cu": [2.1]}, "next_atom_beyond_those_A": 2.7, "Voronoi_volume_A3": 10.6}, "top_over_its_two_ends_eV": {"r²SCAN": [0.56, 0.7]}, "top_over_the_lowest_form_eV": {"r²SCAN": 0.78}}, {"hop": 3, "between_forms": ["E", "G"], "atoms_that_move_A": [["B", 2.05]], "B_at_the_top": {"height_A": 0.13, "neighbours_A": {"Al": [2.06, 2.08, 2.09, 2.14], "Cu": [2.17]}, "next_atom_beyond_those_A": 3.0, "Voronoi_volume_A3": 11.4}, "top_over_its_two_ends_eV": {"r²SCAN": [0.66, 0.6]}, "top_over_the_lowest_form_eV": {"r²SCAN": 0.79}}, {"hop": 4, "between_forms": ["E", "N"], "atoms_that_move_A": [["B", 2.79]], "B_at_the_top": {"height_A": 0.33, "neighbours_A": {"Cu": [2.04, 2.14], "Al": [2.07, 2.18, 2.25]}, "next_atom_beyond_those_A": 2.85, "Voronoi_volume_A3": 12.2}, "top_over_its_two_ends_eV": {"r²SCAN": [0.71, 0.18]}, "top_over_the_lowest_form_eV": {"r²SCAN": 0.84}}, {"hop": 5, "between_forms": ["J", "N"], "atoms_that_move_A": [["B", 2.01]], "B_at_the_top": {"height_A": 0.74, "neighbours_A": {"Al": [2.16, 2.19, 2.19, 2.28], "Cu": [2.18, 2.29]}, "next_atom_beyond_those_A": 2.82, "Voronoi_volume_A3": 11.2}, "top_over_its_two_ends_eV": {"r²SCAN": [0.46, 0.19]}, "top_over_the_lowest_form_eV": {"r²SCAN": 0.86}}, {"hop": 6, "between_forms": ["F", "M"], "atoms_that_move_A": [["B", 1.97]], "B_at_the_top": {"height_A": 0.69, "neighbours_A": {"Al": [2.11, 2.13, 2.22, 2.3], "Cu": [2.13, 2.25]}, "next_atom_beyond_those_A": 2.7, "Voronoi_volume_A3": 10.7}, "top_over_its_two_ends_eV": {"r²SCAN": [0.7, 0.31]}, "top_over_the_lowest_form_eV": {"r²SCAN": 0.86}}, {"hop": 7, "between_forms": ["B", "L"], "atoms_that_move_A": [["B", 2.47], ["Cu", 0.83]], "B_at_the_top": {"height_A": 0.08, "neighbours_A": {"Cu": [2.0, 2.21], "Al": [2.05, 2.16, 2.27, 2.4]}, "next_atom_beyond_those_A": 2.72, "Voronoi_volume_A3": 10.6}, "top_over_its_two_ends_eV": {"r²SCAN": [1.01, 0.53]}, "top_over_the_lowest_form_eV": {"r²SCAN": 1.03}}, {"hop": 8, "between_forms": ["L", "K"], "atoms_that_move_A": [["B", 2.43], ["Cu", 1.15]], "B_at_the_top": {"height_A": 0.84, "neighbours_A": {"Cu": [1.97, 2.04], "Al": [2.1, 2.22, 2.25]}, "next_atom_beyond_those_A": 2.59, "Voronoi_volume_A3": 10.6}, "top_over_its_two_ends_eV": {"r²SCAN": [0.54, 0.6]}, "top_over_the_lowest_form_eV": {"r²SCAN": 1.05}}], "lowest_route_along_[1-10]": {"hops_in_a_repeat": 6, "repeat_A": {"[1-10]": 8.49, "[11-1]": 4.88}, "highest_hop": 8, "migration_barrier_eV": {"r²SCAN": 1.05, "PBEsol": 0.98, "RPBE": 0.94}}, "lowest_route_along_[11-1]": {"hops_in_a_repeat": 10, "repeat_A": {"[1-10]": 0.0, "[11-1]": 9.75}, "highest_hop": 6, "migration_barrier_eV": {"r²SCAN": 0.86, "PBEsol": 0.88, "RPBE": 0.8}}}], "result": {"in the perfect crystal": {"migration_barrier_eV": {"r²SCAN": 0.28, "PBEsol": 0.27, "RPBE": 0.25}}, "along [1-10]": {"migration_barrier_eV": {"r²SCAN": 1.05, "PBEsol": 0.98, "RPBE": 0.94}}, "along [11-1]": {"migration_barrier_eV": {"r²SCAN": 0.86, "PBEsol": 0.88, "RPBE": 0.8}}, "segregation_energy_eV_negative_if_bound": {"r²SCAN": 0.0, "PBEsol": -0.06, "RPBE": 0.01}, "easiest_top_over_the_lowest_state_in_the_perfect_crystal_eV": {"r²SCAN": 0.86, "PBEsol": 0.82, "RPBE": 0.81}, "easiest_direction_less_the_perfect_crystal_eV": {"r²SCAN": 0.57, "PBEsol": 0.61, "RPBE": 0.54}, "agreement": "The methods agree on the sign. In r²SCAN, PBEsol and RPBE the migration barrier is higher along the boundary. They span 0.07 eV, or 11% of the largest.", "with_the_segregation_energy_counted": {"about": "That difference plus the segregation energy is the change in the activation energy of the flux that this defect carries, while it's dilute and in equilibrium with the perfect crystal. A strongly bound one soon fills its sites, and then gains less. Another defect may carry more.", "easiest_direction_less_the_perfect_crystal_eV": {"r²SCAN": 0.58, "PBEsol": 0.55, "RPBE": 0.55}, "agreement": "The methods agree on the sign. In r²SCAN, PBEsol and RPBE that flux has a higher activation energy along the boundary. They span 0.03 eV, or 5% of the largest."}, "log10_rates": {"about": "The common logarithm of (kT/h) exp(−E/kT), per second, with that migration barrier as E. The prefactor is assumed, and entropies and correlation are left out, so it may be off by a few powers of ten. It's for a defect that is already there.", "at_100_C": {"easiest direction": {"r²SCAN": 1.3, "PBEsol": 1.0, "RPBE": 2.1, "spread": 1.1}, "perfect crystal": {"r²SCAN": 9.1, "PBEsol": 9.2, "RPBE": 9.5, "spread": 0.4}}, "at_400_C": {"easiest direction": {"r²SCAN": 6.7, "PBEsol": 6.6, "RPBE": 7.2, "spread": 0.6}, "perfect crystal": {"r²SCAN": 11.1, "PBEsol": 11.1, "RPBE": 11.3, "spread": 0.2}}}}, "structures": {"of": "B as an interstitial, at the boundary, relaxed in r²SCAN", "cell_A": [[8.4873, 4.8752, 0.0], [0.0, 9.7504, 0.0], [0.0, 0.0, 24.1337]], "boundary_at_z_A": 12.07, "symbols": "Cu Cu Al Al Al Al Cu Cu Cu Cu Al Al Al Al Al Cu Cu Cu Cu Al Al Al Al Al Al Cu Al Al Al Al Cu Al Al Cu Cu Al Al Cu Al Al Al Al Cu Al Cu Al Al Al Cu Cu Al Al Al Al Al Al Cu Cu Al Cu Al Cu Al Al Al Al Al Al Al Al Cu Cu Cu Cu Al Al Al Al Al Al Cu Cu Cu Al Al Al Al Cu Cu Cu Cu Al Al Al Al Al Al Al Al Cu Al Al Cu Cu Al Al Cu Al Al Al Al Cu Al Cu Al Al Al Cu Cu Al Al Al Al Al Al Cu Cu Al Cu Al Cu Al Al Al Al Al Al Al B", "lowest_form_A": [[2.21, 10.49, 0.03], [5.4, 8.66, 0.21], [5.26, 6.21, 0.24], [5.37, 11.35, 0.3], [1.02, 3.48, 0.87], [1.04, 8.43, 1.06], [7.33, 7.24, 1.54], [7.44, 12.09, 1.56], [3.24, 7.19, 1.64], [3.24, 2.31, 1.65], [6.68, 4.68, 1.79], [3.84, 9.62, 1.83], [6.82, 9.65, 1.85], [3.94, 4.65, 1.85], [4.6, 9.84, 22.17], [5.28, 12.27, 22.18], [5.28, 7.36, 22.19], [1.08, 7.25, 22.24], [1.07, 2.35, 22.29], [7.44, 8.48, 22.81], [7.35, 13.24, 23.09], [3.24, 3.05, 23.46], [3.14, 7.98, 23.46], [8.26, 5.86, 23.91], [8.46, 10.73, 23.94], [2.49, 5.52, 24.07], [1.14, 5.88, 2.38], [1.09, 1.1, 2.4], [5.35, 12.12, 3.07], [5.33, 7.3, 3.08], [7.46, 6.04, 3.74], [8.27, 13.33, 3.76], [8.26, 8.43, 3.77], [7.5, 10.94, 3.78], [3.23, 6.01, 3.8], [2.43, 3.53, 3.82], [2.44, 8.41, 3.82], [3.22, 10.9, 3.83], [5.36, 4.74, 4.43], [5.36, 9.61, 4.45], [1.11, 1.23, 5.21], [1.12, 6.1, 5.21], [7.49, 4.83, 5.82], [6.69, 7.29, 5.82], [7.48, 9.71, 5.84], [6.72, 12.15, 5.86], [3.99, 7.24, 5.89], [4.04, 2.39, 5.87], [3.24, 9.67, 5.89], [3.24, 4.81, 5.89], [1.12, 8.42, 6.54], [1.12, 3.6, 6.51], [5.36, 4.89, 7.24], [5.37, 9.77, 7.29], [8.29, 10.99, 7.91], [8.23, 6.12, 7.81], [7.51, 13.37, 7.92], [7.48, 8.52, 7.92], [2.56, 10.95, 7.87], [3.23, 8.46, 7.98], [2.46, 6.06, 7.99], [3.26, 3.63, 7.99], [5.4, 7.23, 8.59], [5.35, 12.11, 8.6], [1.11, 8.8, 9.39], [1.1, 3.71, 9.32], [6.85, 9.82, 9.88], [6.57, 4.91, 9.74], [4.1, 9.64, 9.97], [3.82, 4.78, 10.14], [3.1, 2.26, 10.11], [3.2, 7.27, 10.12], [7.63, 7.17, 10.09], [7.43, 12.29, 10.18], [1.04, 6.14, 10.82], [1.27, 1.29, 11.56], [5.24, 11.62, 11.36], [5.4, 6.76, 11.33], [0.03, 8.7, 11.97], [-0.08, 3.86, 11.9], [5.89, 9.22, 12.03], [6.06, 4.23, 12.02], [3.11, 6.02, 12.31], [3.12, 8.48, 12.27], [3.13, 3.31, 12.39], [7.42, 11.11, 13.04], [7.37, 6.17, 13.2], [1.09, 7.37, 13.68], [1.02, 2.54, 13.68], [5.2, 7.46, 13.69], [5.21, 12.33, 13.72], [1.76, 9.91, 13.98], [4.58, 5.04, 13.97], [1.6, 4.98, 13.89], [4.47, 9.99, 13.96], [7.32, 8.71, 14.5], [7.34, 13.51, 14.52], [3.13, 2.5, 15.18], [3.14, 7.33, 15.15], [0.99, 8.57, 15.87], [0.19, 1.31, 15.89], [0.21, 6.18, 15.87], [0.99, 3.7, 15.88], [5.22, 8.62, 15.89], [6.03, 11.09, 15.9], [6.02, 6.23, 15.92], [5.24, 3.73, 15.92], [3.12, 9.88, 16.57], [3.12, 5.02, 16.55], [7.36, 13.4, 17.32], [7.35, 8.53, 17.31], [1.0, 9.78, 17.94], [1.76, 7.34, 17.96], [1.0, 4.91, 17.95], [1.77, 2.47, 17.95], [4.47, 7.38, 17.98], [4.47, 12.25, 17.98], [5.24, 4.94, 17.99], [5.24, 9.82, 17.99], [7.37, 6.19, 18.61], [7.37, 11.06, 18.61], [3.12, 9.73, 19.38], [3.13, 4.85, 19.38], [0.19, 3.61, 20.01], [0.21, 8.49, 20.02], [1.0, 1.23, 20.02], [0.99, 6.11, 20.02], [6.03, 3.68, 20.06], [5.25, 6.15, 20.06], [6.02, 8.56, 20.07], [5.25, 11.01, 20.08], [3.12, 7.39, 20.69], [3.12, 2.5, 20.69], [7.38, 5.94, 21.39], [7.39, 10.93, 21.41], [1.73, 4.75, 21.92], [1.76, 9.66, 21.93], [4.54, 4.93, 22.09], [1.11, 1.32, 9.48]], "top_of_the_easiest_route_A": [[2.21, 10.49, 0.03], [5.4, 8.66, 0.21], [5.26, 6.21, 0.24], [5.37, 11.35, 0.3], [1.02, 3.48, 0.87], [1.04, 8.43, 1.06], [7.33, 7.24, 1.54], [7.44, 12.09, 1.56], [3.24, 7.19, 1.64], [3.24, 2.31, 1.65], [6.68, 4.68, 1.79], [3.84, 9.62, 1.83], [6.82, 9.65, 1.85], [3.94, 4.65, 1.85], [4.6, 9.84, 22.17], [5.28, 12.27, 22.18], [5.28, 7.36, 22.19], [1.08, 7.25, 22.24], [1.07, 2.35, 22.29], [7.44, 8.48, 22.81], [7.35, 13.24, 23.09], [3.24, 3.05, 23.46], [3.14, 7.98, 23.46], [8.26, 5.86, 23.91], [8.46, 10.73, 23.94], [2.49, 5.52, 24.07], [1.12, 5.88, 2.39], [1.08, 1.11, 2.4], [5.34, 12.12, 3.08], [5.31, 7.28, 3.09], [7.44, 6.03, 3.74], [8.24, 13.32, 3.77], [8.23, 8.42, 3.78], [7.48, 10.92, 3.8], [3.21, 6.0, 3.81], [2.4, 3.53, 3.81], [2.42, 8.4, 3.81], [3.2, 10.89, 3.83], [5.32, 4.73, 4.46], [5.33, 9.6, 4.45], [1.07, 1.21, 5.21], [1.09, 6.08, 5.23], [7.44, 4.83, 5.84], [6.68, 7.27, 5.85], [7.44, 9.7, 5.86], [6.66, 12.15, 5.85], [3.97, 7.23, 5.89], [3.96, 2.37, 5.89], [3.2, 9.67, 5.88], [3.19, 4.79, 5.9], [1.06, 8.43, 6.51], [1.07, 3.56, 6.53], [5.3, 4.89, 7.27], [5.32, 9.74, 7.27], [8.24, 11.01, 7.93], [8.24, 6.12, 7.89], [7.43, 13.38, 7.92], [7.46, 8.49, 7.94], [2.39, 10.92, 7.94], [3.16, 8.45, 7.95], [2.4, 6.05, 7.97], [3.18, 3.59, 8.0], [5.31, 7.23, 8.61], [5.27, 12.08, 8.59], [1.01, 8.71, 9.33], [1.06, 3.65, 9.35], [6.75, 9.85, 9.84], [6.67, 5.0, 9.77], [3.98, 9.71, 9.85], [3.81, 4.8, 10.06], [3.13, 2.3, 10.12], [3.16, 7.29, 10.12], [7.39, 7.36, 10.18], [7.22, 12.26, 10.14], [0.9, 6.15, 10.7], [1.07, 1.39, 11.17], [5.18, 11.43, 11.43], [5.34, 6.65, 11.39], [-0.28, 8.79, 11.91], [-0.01, 3.91, 11.89], [5.98, 9.08, 12.0], [5.7, 4.12, 11.78], [3.03, 6.01, 12.25], [3.54, 8.5, 12.37], [3.12, 3.3, 12.36], [7.41, 11.09, 13.09], [7.44, 6.19, 13.18], [1.16, 7.47, 13.44], [1.07, 2.54, 13.63], [5.31, 7.43, 13.75], [5.26, 12.38, 13.72], [1.9, 9.98, 13.87], [4.59, 5.06, 13.93], [1.64, 5.01, 13.9], [4.62, 10.06, 14.02], [7.4, 8.72, 14.51], [7.4, 13.54, 14.51], [3.15, 2.54, 15.17], [3.17, 7.36, 15.13], [1.07, 8.6, 15.77], [0.28, 1.32, 15.84], [0.28, 6.23, 15.86], [1.03, 3.73, 15.87], [5.29, 8.64, 15.91], [6.12, 11.13, 15.94], [6.08, 6.23, 15.91], [5.28, 3.76, 15.91], [3.16, 9.91, 16.54], [3.15, 5.06, 16.53], [7.42, 13.42, 17.29], [7.4, 8.54, 17.31], [1.04, 9.79, 17.91], [1.8, 7.37, 17.93], [1.03, 4.93, 17.95], [1.8, 2.48, 17.94], [4.5, 7.39, 17.97], [4.5, 12.27, 17.98], [5.27, 4.95, 17.97], [5.28, 9.83, 17.99], [7.41, 6.2, 18.59], [7.41, 11.08, 18.61], [3.14, 9.73, 19.36], [3.15, 4.86, 19.38], [0.21, 3.62, 19.99], [0.23, 8.51, 19.99], [1.02, 1.24, 20.02], [1.02, 6.12, 20.02], [6.05, 3.69, 20.06], [5.28, 6.16, 20.05], [6.04, 8.57, 20.08], [5.27, 11.02, 20.07], [3.14, 7.4, 20.69], [3.14, 2.5, 20.69], [7.39, 5.94, 21.38], [7.4, 10.93, 21.4], [1.73, 4.75, 21.91], [1.76, 9.66, 21.93], [4.55, 4.93, 22.08], [1.7, 8.2, 11.38]]}, "run_times": ["search for forms and paths on the learned potential PET-MAD (139 atoms): 8,084 s on 16 vCPUs (AMD EPYC).", "r²SCAN relaxations of forms, paths and saddles in the DFT code, 24 runs (139 atoms): 11 to 216 s each on one H100.", "force constants on the learned potential PET-MAD, from which DFT's optimiser starts, 17 runs (139 atoms): 54 to 197 s each on 8 vCPUs (AMD EPYC, Intel Xeon).", "search for forms and paths on the learned potential PET-MAD, 15 runs (97 to 139 atoms): 3 to 1,766 s each on 8 vCPUs (AMD EPYC, Intel Xeon).", "r²SCAN single point, with a search for lower electronic states, in the DFT code, 22 runs (139 atoms): 28 to 53 s each on one H100.", "PBEsol stresses of the perfect crystal, for its lattice, in the DFT code (6 atoms): 51 s on 16 vCPUs (AMD EPYC).", "PBEsol single point, with a search for lower electronic states, in the DFT code, 6 runs (139 atoms): 15 to 20 s each on one H100.", "RPBE stresses of the perfect crystal, for its lattice, in the DFT code (6 atoms): 49 s on 16 vCPUs (AMD EPYC).", "RPBE single point, with a search for lower electronic states, in the DFT code, 7 runs (138 to 139 atoms): 16 to 29 s each on one H100.", "r²SCAN single point, with a search for lower electronic states, in the DFT code (138 atoms): 25 s on one H200.", "PBEsol single point, with a search for lower electronic states, in the DFT code (138 atoms): 15 s on one H200.", "r²SCAN relaxations of forms, paths and saddles in the DFT code, 4 runs (97 atoms): 131 to 252 s each on 8 vCPUs (AMD EPYC 9755).", "r²SCAN single point, with a search for lower electronic states, in the DFT code, 5 runs (96 to 97 atoms): 210 to 553 s each on 8 vCPUs (AMD EPYC, AMD EPYC 9755).", "PBEsol single point, with a search for lower electronic states, in the DFT code, 3 runs (96 to 97 atoms): 120 to 167 s each on 8 vCPUs (AMD EPYC, AMD EPYC 9755, Intel Xeon 6975P-C).", "RPBE single point, with a search for lower electronic states, in the DFT code, 3 runs (96 to 97 atoms): 129 to 157 s each on 8 vCPUs (AMD EPYC, AMD EPYC 9755)."]}